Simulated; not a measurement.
{"formula": "MgAu2F12", "space_group": "C2/c", "property": "orbital make-up of the electronic states", "method": {"name": "r²SCAN, with Löwdin's projections of the states", "program": "our DFT code", "known_error": "In our tests on 61 crystals, our DFT code and VASP agreed within 0.05 eV on a centre and 1 point on a share nine times in ten, but another choice of orbitals often changes a share by 10 to 60% of itself, and typically moves a centre by 0.1 eV, or by 0.3 for an early metal's d and 0.7 for a metal's p."}, "notes": ["Our DFT code projects the states on free atoms' orbitals, made orthogonal by Löwdin's method, and our own script averages over energy, so counts and shares are approximate.", "A shell's centre is the mean energy of the middle 80% of its filled states, over all its element's atoms, and its marks are the means around their 10% and 90% points. Its count includes its share of the bonds, so a formally empty shell has one too.", "What a shell has below the lowest energy that is counted, as in the 2s bands of N, O and F, is left out, so its count can be short.", "Energies are from the valence-band top, and states are counted down to −12 eV. A shell may have gaps between its marks, so its centre is a mean and needn't be a level. Weight in a distant band can pull a mark far out, and the centre too.", "The shares of the highest filled and the lowest empty state are means over any states that are degenerate with them. Those within 0.3 eV can differ, since a flatter band nearby can outweigh that state.", "The rest of the states lies in shells that aren't named, such as most elements' outer s, or in no orbital, as between the atoms. Most metals' empty p shells aren't projected on, so their neighbours' counts and shares take in part of that weight.", "These states are calculated without spin–orbit coupling, which would split Au 5d.", "The remaining notes are on the crystal's structure and ground state.", "In our tests on compounds of Rh, Ir, Pd, Pt or Au with oxygen or a halogen, the gap in r²SCAN was typically 30 to 50% narrower than HSE06's, which may itself be too wide."], "values": {"filled_shells": {"Au 5d": {"electrons_per_atom": 7.9, "centre_eV": -5.16, "lower_mark_eV": -6.8, "upper_mark_eV": -0.4}, "F 2p": {"electrons_per_atom": 5.5, "centre_eV": -2.3, "lower_mark_eV": -5.6, "upper_mark_eV": -0.5}}, "shares_within_0.3_eV_of_the_valence_band_top_percent": {"F 2p": 77, "Au 5d": 22, "the rest": 1}, "shares_within_0.3_eV_of_the_conduction_band_bottom_percent": {"F 2p": 55, "Au 5d": 41, "the rest": 4}, "shares_of_the_highest_filled_state_percent": {"F 2p": 78, "Au 5d": 22, "the rest": 1}, "shares_of_the_lowest_empty_state_percent": {"F 2p": 53, "Au 5d": 42, "the rest": 5}}, "structure": {"cell": {"a": 10.528, "b": 8.468, "c": 9.823, "beta": 117.09}, "sites": [["Mg", "4e", 0, 0.1655, 0.25], ["Au", "8f", 0.2486, 0.0011, 0.6231], ["F", "8f", 0.1252, 0.1582, 0.4771], ["F", "8f", 0.1258, -0.0019, 0.7238], ["F", "8f", 0.1327, 0.3501, 0.7369], ["F", "8f", 0.1314, 0.333, 0.2414], ["F", "8f", 0.1326, 0.158, 0.9922], ["F", "8f", 0.1339, 0.4956, 0.4745]], "relaxed_in": "r²SCAN", "starting_structure": "a guess, made by putting other elements into another crystal's structure, and relaxing or resizing it with learned potentials"}, "ground_state": {"method": "r²SCAN", "program": "our DFT code", "energy_above_hull_meV_per_atom": 0, "magnetic_order": "none"}, "run_times": {"this_property": ["Our DFT code, r²SCAN single point with density of states (30 atoms, 4×4×4 k-mesh, 9×9×9 k-mesh for the density of states): 79 s on 16 vCPUs (AMD EPYC)."]}}